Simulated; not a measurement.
{"formula": "SbS2", "space_group": "P2_1", "property": "band gap", "method": {"name": "HSE06, without phonons or spin–orbit coupling, but for the values that name the coupling", "program": "dft", "known_error": "In our tests on 150 semiconductors to which it gave 1 to 4 eV, HSE06 missed the measured gap by 0.3 eV on average, and was up to about 1 eV too narrow in ionic ones."}, "notes": ["HSE06's band edges were sought on its k-mesh, at points where the ground state's bands lie at or near their edges, and where its own levels pointed to a narrower gap. So a place that symmetry doesn't fix is usually taken from those bands, and is only rough.", "The change that spin–orbit coupling makes to the gap is from HSE06 made self-consistent with it.", "Coordinates of k are in the reciprocal axes of the conventional cell."], "structure": {"cell": {"a": 7.214, "b": 10.329, "c": 8.07, "beta": 106.3}, "sites": [["Sb", "2a", 0.0103, 0, 0.131], ["Sb", "2a", 0.087, 0.0069, 0.6484], ["Sb", "2a", 0.3257, 0.763, 0.4566], ["Sb", "2a", 0.3993, 0.7649, 0.9697], ["S", "2a", 0.0726, 0.7692, 0.628], ["S", "2a", 0.0757, 0.7683, 0.1576], ["S", "2a", 0.2363, 0.4683, 0.1707], ["S", "2a", 0.2517, 0.4816, 0.7022], ["S", "2a", 0.3271, 0.998, 0.9471], ["S", "2a", 0.3293, -0.0002, 0.4702], ["S", "2a", 0.346, 0.2834, 0.1983], ["S", "2a", 0.3624, 0.2969, 0.7269]], "relaxed_in": "r²SCAN+rVV10", "starting_structure": "a guess, made by putting other elements into another crystal's structure, and relaxing or resizing it with learned potentials"}, "values": {"band_gap_eV": 1.71, "gap_type": "indirect", "valence_top_at": "near k = (0.09, 0, −0.01)", "conduction_bottom_at": "near k = (0.22, 0, 0.18)", "least_direct_gap_eV": 1.82, "least_direct_gap_at": "Γ", "band_gap_with_spin_orbit_eV": 1.67, "gap_type_with_spin_orbit": "indirect, but nearly direct", "least_direct_gap_with_spin_orbit_eV": 1.7}, "ground_state": {"method": "r²SCAN+rVV10", "program": "dft", "energy_above_hull_meV_per_atom": 21, "band_gap_eV": 1.27, "band_gap_with_spin_orbit_eV": 1.23, "magnetic_order": "none"}, "notes_on_the_results": {"notes": ["At their nearest, the two edges' k-points lie 0.22 Å⁻¹ apart.", "The remaining notes are on the crystal's structure and ground state.", "Another structure of this formula, one built by analogy with a form of BiS₂, in space group C2/m, whose strongest bonds, judged by their lengths, form layers, lies 14 meV per atom below the crystal."]}, "run_times": {"this_property": ["HSE06 single point with band energies (24 atoms, 36 k-points, bands at 6 k-points): 1.7 min on 32 vCPUs (AMD EPYC).", "HSE06 single point with band energies (24 atoms, 8 k-points, bands at 2 k-points): 55 s on 16 vCPUs (AMD EPYC).", "HSE06+SOC single point with band energies (24 atoms, 8 k-points, bands at 2 k-points): 4.1 min on 32 vCPUs (AMD EPYC).", "Together these used 3.3 vCPU-hours."]}}